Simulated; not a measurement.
{"formula": "Mn2Bi3", "space_group": "R-3c", "property": "orbital make-up of the electronic states", "method": {"name": "r²SCAN, with Löwdin's projections of the states", "program": "our DFT code", "known_error": "In our tests on 61 crystals, our DFT code and VASP agreed within 0.05 eV on a centre and 1 point on a share nine times in ten, but another choice of orbitals often changes a share by 10 to 60% of itself, and typically moves a centre by 0.1 eV, or by 0.3 for an early metal's d and 0.7 for a metal's p."}, "notes": ["Our DFT code projects the states on free atoms' orbitals, made orthogonal by Löwdin's method, and our own script averages over energy, so counts and shares are approximate.", "A shell's centre is the mean energy of the middle 80% of its filled states, over all its element's atoms, and its marks are the means around their 10% and 90% points. Its count includes its share of the bonds, so a formally empty shell has one too.", "Energies are from the Fermi level, and states are counted down to −12 eV, or −17 for Bi 6s and Bi 6p. A shell may have gaps between its marks, so its centre is a mean and needn't be a level. Weight in a distant band can pull a mark far out, and the centre too.", "Densities of states are of both spins, and are converged to about 5%, except beside narrow peaks and in dips. Those at the Fermi level are averaged over about 0.1 eV, so beside a steep edge they take in its tail.", "The rest of the states lies in shells that aren't named, such as most elements' outer s, or in no orbital, as between the atoms. Most metals' empty p shells aren't projected on, so their neighbours' counts and shares take in part of that weight.", "These states are calculated without spin–orbit coupling, which would split Bi 6p.", "The remaining notes are on the crystal's structure and ground state.", "r²SCAN can give a metal moments that are too large, or that the real one lacks, and can choose the wrong order.", "r²SCAN's large moments on Mn made several metals' volumes over 5% too large in our tests."], "values": {"filled_shells": {"Mn 3d": {"electrons_per_atom": 5.5, "centre_eV": -3.21, "lower_mark_eV": -4.2, "upper_mark_eV": -1.4}, "Bi 6s": {"electrons_per_atom": 1.9, "centre_eV": -10.96, "lower_mark_eV": -11.9, "upper_mark_eV": -7.4}, "Bi 6p": {"electrons_per_atom": 3.5, "centre_eV": -2.59, "lower_mark_eV": -4.7, "upper_mark_eV": -0.7}}, "states_at_the_fermi_level_per_eV_per_atom": 0.52, "mean_states_per_eV_per_atom_in_ranges_from_the_fermi_level": {"−1.5 to 0 eV": 0.6, "−0.3 to 0 eV": 0.53, "0 to 0.3 eV": 0.56, "0 to 1.5 eV": 0.63}, "shares_at_the_fermi_level_percent": {"Bi 6p": 62, "Mn 3d": 30, "Bi 6s": 2, "the rest": 6}, "states_at_the_fermi_level_per_eV_per_atom_of_its_element": {"Mn 3d": 0.4, "Bi 6s": 0.019, "Bi 6p": 0.54}}, "structure": {"cell": {"a": 7.22, "c": 17.643}, "sites": [["Mn", "12c", 0, 0, 0.1686], ["Bi", "18e", 0.3474, 0, 0.25]], "relaxed_in": "r²SCAN", "starting_structure": "a guess, made by putting other elements into a known structure and scaling its cell"}, "ground_state": {"method": "r²SCAN", "program": "our DFT code", "energy_above_hull_meV_per_atom": 111, "magnetic_order": "ferromagnetic"}, "notes_on_the_results": {"notes": ["Within 1.5 eV of the Fermi level the density of states, per eV and atom and averaged over about 0.1 eV, is highest (0.92) at −1.30 eV. Within 1.5 eV of the Fermi level it is lowest (0.41) at +0.70 eV."]}, "run_times": {"this_property": ["Our DFT code, r²SCAN single point with density of states (10 atoms, 6×6×6 k-mesh, 11×11×11 k-mesh for the density of states, spin-polarised): 51 s on 16 vCPUs (AMD EPYC)."]}}